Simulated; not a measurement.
{"series": "Diffusion of Zn along the Σ13 (510)[001] symmetric tilt boundary of metals", "what_changes": "the host", "about": "These values are gathered from the members' own records, and the series may have further members that aren't given here. A pair of members is compared in the methods that have both. The methods disagree on it if two put it in opposite orders, each by more than any stated margin, and it's otherwise too close to tell if one is within that margin. Signs are counted likewise. A percentage is null where the mean size is within the margin. Agreement between methods doesn't show that they're right.", "quantities": [{"quantity": "activation energy in the easiest direction, in eV", "methods_and_checks": ["r²SCAN forms and saddles in the DFT code, from a learned potential's search, with the other methods as single points on those structures, scaled to their own lattices. They're at 0 K, with one defect in a small periodic cell. Each activation energy counts from the lowest state in its own cell, so a boundary that binds the mover can have a higher one than the crystal and still carry more. H, B, C, N and O were made to travel only as interstitials. This sort missed its lab check, of activation energies in metals. Differences between guests in one metal were off by 0.41 eV, or 148% of their measured size. Differences between metals' self-diffusion were off by 0.50 eV, or 54% of their measured size. Most guests' measurements are of the triple product, which includes segregation, and were compared with the route's top over the guest in the perfect crystal. The median of three of our higher-energy boundaries stood for a polycrystal. Each was taken in its easiest direction, though a real polycrystal needs the harder ones too."], "members": [{"member": "Cu (fcc)", "r²SCAN": 0.66, "PBEsol": 0.67, "RPBE": 0.6}, {"member": "Mo (bcc)", "r²SCAN": 2.54, "PBEsol": 2.46, "RPBE": 2.3}], "agreement": {"margin": 0.05, "all methods": {"on_each_member's_sign": {"agree": 2, "disagree": 0}, "on_each_pair's_order": {"agree": 1, "disagree": 0}}, "PBEsol against r²SCAN": {"on_each_member's_sign": {"agree": 2, "disagree": 0}, "on_each_pair's_order": {"agree": 1, "disagree": 0}, "mean_difference": -0.035, "mean_absolute_difference_as_percent_of_the_mean_size": 2.8, "mean_absolute_difference_in_changes_between_members_as_percent_of_their_mean_size": 4.8}, "RPBE against r²SCAN": {"on_each_member's_sign": {"agree": 2, "disagree": 0}, "on_each_pair's_order": {"agree": 1, "disagree": 0}, "mean_difference": -0.15, "mean_absolute_difference_as_percent_of_the_mean_size": 9.4, "mean_absolute_difference_in_changes_between_members_as_percent_of_their_mean_size": 9.6}}}, {"quantity": "segregation energy of the lowest state, in eV (negative where it's bound)", "methods_and_checks": ["r²SCAN forms and saddles in the DFT code, from a learned potential's search, with the other methods as single points on those structures, scaled to their own lattices. They're at 0 K, with one defect in a small periodic cell. Each activation energy counts from the lowest state in its own cell, so a boundary that binds the mover can have a higher one than the crystal and still carry more. H, B, C, N and O were made to travel only as interstitials. This sort missed its lab check, of activation energies in metals. Differences between guests in one metal were off by 0.41 eV, or 148% of their measured size. Differences between metals' self-diffusion were off by 0.50 eV, or 54% of their measured size. Most guests' measurements are of the triple product, which includes segregation, and were compared with the route's top over the guest in the perfect crystal. The median of three of our higher-energy boundaries stood for a polycrystal. Each was taken in its easiest direction, though a real polycrystal needs the harder ones too."], "members": [{"member": "Cu (fcc)", "r²SCAN": -0.21, "PBEsol": -0.23, "RPBE": -0.2}, {"member": "Mo (bcc)", "r²SCAN": -0.64, "PBEsol": -0.57, "RPBE": -0.52}], "agreement": {"margin": 0.05, "all methods": {"on_each_member's_sign": {"agree": 2, "disagree": 0}, "on_each_pair's_order": {"agree": 1, "disagree": 0}}, "PBEsol against r²SCAN": {"on_each_member's_sign": {"agree": 2, "disagree": 0}, "on_each_pair's_order": {"agree": 1, "disagree": 0}, "mean_difference": 0.025, "mean_absolute_difference_as_percent_of_the_mean_size": 10.6, "mean_absolute_difference_in_changes_between_members_as_percent_of_their_mean_size": 20.9}, "RPBE against r²SCAN": {"on_each_member's_sign": {"agree": 2, "disagree": 0}, "on_each_pair's_order": {"agree": 1, "disagree": 0}, "mean_difference": 0.065, "mean_absolute_difference_as_percent_of_the_mean_size": 15.3, "mean_absolute_difference_in_changes_between_members_as_percent_of_their_mean_size": 25.6}}}, {"quantity": "activation energy in the easiest direction less the perfect crystal's, in eV", "methods_and_checks": ["r²SCAN forms and saddles in the DFT code, from a learned potential's search, with the other methods as single points on those structures, scaled to their own lattices. They're at 0 K, with one defect in a small periodic cell. Each activation energy counts from the lowest state in its own cell, so a boundary that binds the mover can have a higher one than the crystal and still carry more. H, B, C, N and O were made to travel only as interstitials. This sort missed its lab check, of activation energies in metals. Differences between guests in one metal were off by 0.41 eV, or 148% of their measured size. Differences between metals' self-diffusion were off by 0.50 eV, or 54% of their measured size. Most guests' measurements are of the triple product, which includes segregation, and were compared with the route's top over the guest in the perfect crystal. The median of three of our higher-energy boundaries stood for a polycrystal. Each was taken in its easiest direction, though a real polycrystal needs the harder ones too."], "members": [{"member": "Cu (fcc)", "r²SCAN": -1.25, "PBEsol": -1.34, "RPBE": -1.04}, {"member": "Mo (bcc)", "r²SCAN": -1.81, "PBEsol": -1.72, "RPBE": -1.61}], "agreement": {"margin": 0.05, "all methods": {"on_each_member's_sign": {"agree": 2, "disagree": 0}, "on_each_pair's_order": {"agree": 1, "disagree": 0}}, "PBEsol against r²SCAN": {"on_each_member's_sign": {"agree": 2, "disagree": 0}, "on_each_pair's_order": {"agree": 1, "disagree": 0}, "mean_difference": 0.0, "mean_absolute_difference_as_percent_of_the_mean_size": 5.9, "mean_absolute_difference_in_changes_between_members_as_percent_of_their_mean_size": 32.1}, "RPBE against r²SCAN": {"on_each_member's_sign": {"agree": 2, "disagree": 0}, "on_each_pair's_order": {"agree": 1, "disagree": 0}, "mean_difference": 0.205, "mean_absolute_difference_as_percent_of_the_mean_size": 13.4, "mean_absolute_difference_in_changes_between_members_as_percent_of_their_mean_size": 1.8}}}, {"quantity": "activation energy of that mover's dilute flux in the easiest direction less the perfect crystal's, in eV (with the segregation energy counted)", "methods_and_checks": ["r²SCAN forms and saddles in the DFT code, from a learned potential's search, with the other methods as single points on those structures, scaled to their own lattices. They're at 0 K, with one defect in a small periodic cell. Each activation energy counts from the lowest state in its own cell, so a boundary that binds the mover can have a higher one than the crystal and still carry more. H, B, C, N and O were made to travel only as interstitials. This sort missed its lab check, of activation energies in metals. Differences between guests in one metal were off by 0.41 eV, or 148% of their measured size. Differences between metals' self-diffusion were off by 0.50 eV, or 54% of their measured size. Most guests' measurements are of the triple product, which includes segregation, and were compared with the route's top over the guest in the perfect crystal. The median of three of our higher-energy boundaries stood for a polycrystal. Each was taken in its easiest direction, though a real polycrystal needs the harder ones too."], "members": [{"member": "Cu (fcc)", "r²SCAN": -1.46, "PBEsol": -1.57, "RPBE": -1.24}, {"member": "Mo (bcc)", "r²SCAN": -2.46, "PBEsol": -2.29, "RPBE": -2.14}], "agreement": {"margin": 0.05, "all methods": {"on_each_member's_sign": {"agree": 2, "disagree": 0}, "on_each_pair's_order": {"agree": 1, "disagree": 0}}, "PBEsol against r²SCAN": {"on_each_member's_sign": {"agree": 2, "disagree": 0}, "on_each_pair's_order": {"agree": 1, "disagree": 0}, "mean_difference": 0.03, "mean_absolute_difference_as_percent_of_the_mean_size": 7.1, "mean_absolute_difference_in_changes_between_members_as_percent_of_their_mean_size": 28.0}, "RPBE against r²SCAN": {"on_each_member's_sign": {"agree": 2, "disagree": 0}, "on_each_pair's_order": {"agree": 1, "disagree": 0}, "mean_difference": 0.27, "mean_absolute_difference_as_percent_of_the_mean_size": 13.8, "mean_absolute_difference_in_changes_between_members_as_percent_of_their_mean_size": 10.0}}}]}